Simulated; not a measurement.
{"formula": "Ba5Sn2Te2", "space_group": "Cmce", "property": "orbital make-up of the electronic states", "method": {"name": "r²SCAN+rVV10, with Löwdin's projections of the states", "program": "our DFT code", "known_error": "In our tests on 61 crystals, our DFT code and VASP agreed within 0.05 eV on a centre and 1 point on a share nine times in ten, but another choice of orbitals often changes a share by 10 to 60% of itself, and typically moves a centre by 0.1 eV, or by 0.3 for an early metal's d and 0.7 for a metal's p."}, "notes": ["Our DFT code projects the states on free atoms' orbitals, made orthogonal by Löwdin's method, and our own script averages over energy, so counts and shares are approximate.", "A shell's centre is the mean energy of the middle 80% of its filled states, over all its element's atoms, and its marks are the means around their 10% and 90% points. Its count includes its share of the bonds, so a formally empty shell has one too.", "Energies are from the valence-band top, and states are counted down to −17 eV. A shell may have gaps between its marks, so its centre is a mean and needn't be a level. Weight in a distant band can pull a mark far out, and the centre too.", "The shares of the highest filled and the lowest empty state are means over any states that are degenerate with them. Those within 0.3 eV can differ, since a flatter band nearby can outweigh that state.", "The rest of the states lies in shells that aren't named, such as most elements' outer s, or in no orbital, as between the atoms. Most metals' empty p shells aren't projected on, so their neighbours' counts and shares take in part of that weight.", "The empty d shell of Ba is projected on for the shares, and not for the counts.", "The d shell of Ba is wide enough to take in part of the neighbours' states, so its weight in the filled states can be too high.", "These states are calculated without spin–orbit coupling, which would split Ba 5p, Sn 5p and Te 5p.", "The remaining notes are on the crystal's structure and ground state.", "Without spin–orbit coupling, a narrow gap in r²SCAN+rVV10 of a compound of Sb, Te, Hg or Tl can be too wide as well as too narrow."], "structure": {"cell": {"a": 17.668, "b": 9.13, "c": 9.142}, "sites": [["Ba", "4a", 0, 0, 0], ["Ba", "16g", 0.1373, 0.1723, 0.331], ["Sn", "8f", 0, 0.1161, 0.6157], ["Te", "8d", 0.203, 0, 0]], "relaxed_in": "r²SCAN+rVV10", "starting_structure": "a guess, made by putting other elements into another crystal's structure, and relaxing or resizing it with learned potentials"}, "values": {"filled_shells": {"Ba 5p": {"electrons_per_atom": 6.0, "centre_eV": -14.26, "lower_mark_eV": -14.5, "upper_mark_eV": -14.0}, "Sn 5s": {"electrons_per_atom": 1.7, "centre_eV": -6.56, "lower_mark_eV": -7.5, "upper_mark_eV": -5.4}, "Sn 5p": {"electrons_per_atom": 4.1, "centre_eV": -1.14, "lower_mark_eV": -3.5, "upper_mark_eV": -0.4}, "Te 5s": {"electrons_per_atom": 1.9, "centre_eV": -11.29, "lower_mark_eV": -12.1, "upper_mark_eV": -11.2}, "Te 5p": {"electrons_per_atom": 5.4, "centre_eV": -3.05, "lower_mark_eV": -3.5, "upper_mark_eV": -2.5}}, "shares_within_0.3_eV_of_the_valence_band_top_percent": {"Sn 5p": 56, "Ba 5d": 37, "Te 5p": 1, "the rest": 6}, "shares_within_0.3_eV_of_the_conduction_band_bottom_percent": {"Ba 5d": 82, "Sn 5p": 10, "Sn 5s": 1, "Te 5p": 1, "the rest": 6}, "shares_of_the_highest_filled_state_percent": {"Sn 5p": 60, "Ba 5d": 34, "Te 5p": 1, "the rest": 5}, "shares_of_the_lowest_empty_state_percent": {"Ba 5d": 81, "Sn 5p": 6, "Sn 5s": 1, "Te 5p": 1, "the rest": 11}}, "ground_state": {"method": "r²SCAN+rVV10", "program": "our DFT code", "energy_above_hull_meV_per_atom": 0, "magnetic_order": "none"}, "notes_on_the_results": {"notes": ["The highest energy at which Ba 5p holds most of the states is −13.97 eV, and the next band begins 2.45 eV above that."]}, "run_times": {"this_property": ["Our DFT code, r²SCAN+rVV10 single point with density of states, 2 runs (18 atoms, 4×4×4 k-mesh, 294-point k-mesh for the density of states): 83 to 95 s each on 16 vCPUs (AMD EPYC).", "Of these, the runs added for the analysis of the shells (methods run: r²SCAN+rVV10) used 25 vCPU-minutes.", "Of these, the runs added for the analysis of the band edges (methods run: r²SCAN+rVV10) used 22 vCPU-minutes.", "A calculation may also rest on runs that weren't added for it."]}}